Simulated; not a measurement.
{"material": "P-42₁c Pd₄Se(110) on F-43m HoNiSb(110)", "family": "metals on semiconductors and insulators", "design": {"substrate": "HoNiSb", "film": "Pd4Se", "fit": 1}, "method": "One abrupt interface between two stoichiometric slabs in vacuum, at 0 K, with the film strained to the substrate. Indices are on the axes of each space group's standard setting. Each crystal was relaxed beforehand in r²SCAN+rVV10 in VASP. The learned potential PET-MAD ranked its faces and endings, and with D3 chose the arrangement, and but for magnetic metals and some other magnets set the film's thinning and inner displacements and each slab's far face, which DFT holds as they are. r²SCAN+rVV10 in our DFT code (PAW, 480 eV, dipole correction) relaxed up to 6 Å on each side of the interface, and the same atoms of each slab alone, for up to three pairs of endings. The values are those of the pair with the highest work of separation less the cost of its two cuts, which is the potential's less what the bare slabs gain in DFT. Band edges are those of the unstrained bulk crystals in HSE06, plus any spin–orbit shift from r²SCAN in VASP, lined up by the atoms' potentials in each slab's middle, and followed to the interface along any field there.", "check_against_measurements": {"summary": "The barriers were compared with published measurements on 249 pairs, whatever face was measured and with a pair's two barriers related by its measured gap, and were 0.45 eV off for electrons and 0.53 for holes (root mean square), with the largest misses on wide gaps. Their differences between two substrates under one metal beat predicting none, though for electrons only narrowly without the gaps of over 5 eV, but those between two metals on one substrate didn't: they were 0.44 eV off against 0.38, though 70% of those measured at 0.2 eV or more had the right sign. The works were compared with those of 62 pairs, mostly from liquid drops on ceramics or glass and then raised by 28% (the median by which the solid metals' calculated surface energies exceed their liquids' measured surface tensions), and were 0.76 J/m² too high on average, most of all on nitrides, SiC and diamond, and their differences were worse than predicting none (1.04 against 0.54 J/m²). The dipole is unchecked. Where two metals' barriers were calculated to differ by 0.65 eV or more, the measured difference was typically a third of that, so a ranking of metals is the calculation's, and may not hold in real contacts. The 25 electron barriers that were calculated at 0.6 eV or less, with 1.5 eV or more for holes, were 0.5 eV too low on average. About a fifth of the library was added after this comparison: most of its magnets, ordered alloys and semimetals, every crystal of over 24 atoms, and those with Pr, Nd or a noble gas. Eleven electron barriers with those metals, seven of them Cr's, were then 0.77 eV off, or 0.43 without Cr on BN, which was 2.2 eV too low. Three more were stopped unfinished.", "properties": {"electron barrier": {"bar": "missed, with an error in a change of substrate of 0.63 eV, against a bar of 0.40 and 1.31 for predicting no change", "least_change_taken_as_resolved": "0.65 eV"}, "hole barrier": {"bar": "missed, with an error in a change of substrate of 0.80 eV, against a bar of 0.40 and 1.71 for predicting no change", "least_change_taken_as_resolved": "0.8 eV"}}, "failed": {"a barrier's change between two metals on one substrate": "an error of 0.44 eV, against a bar of 0.40 and 0.38 for predicting no change", "work of separation": "an error in a change of 1.04 J/m², against a bar of 0.45 and 0.54 for predicting no change"}}, "known_limit": "Against measurements of liquid metals on crystals with a gap, this method's works of separation did worse than predicting no change. They are those of ideal, clean faces, and can be many times the measured ones, above all on diamond, SiC and nitrides. Where our DFT code holds a lanthanide's 4f shell in the core, it uses pslibrary's PAW files with an added f projector. That projector was set by agreement with VASP, so a repeat in VASP isn't wholly independent.", "warnings": ["The 4f electrons of Ho are held in the core, as for a trivalent atom, by pslibrary's PAW files with an added f projector that was set by agreement with VASP.", "Nothing tests how far the two crystals would react in time, or whether this interface could be grown. Other faces, endings or oxygen contents can give very different values."], "caution": "Some of these results are doubtful; see the notes after them.", "substrate": {"formula": "HoNiSb", "space_group": "F-43m", "lattice_lengths_A": [6.273, 6.273, 6.273], "face": "(110)", "cells_in_the_ending": 1, "outer_planes_before_relaxing": "HoNiSb, HoNiSb at 2.2 Å", "on_the_relaxed_bare_face": "each element's outermost atom lies at a depth of 0.0 Å for Sb, 0.1 Å for Ho and 0.3 Å for Ni", "hse06_gap_eV": 0.41, "r2scan_rvv10_gap_without_spin_orbit_coupling_eV": 0.39, "spin_orbit_coupling_included": true, "bare_ionisation_energy_eV": 3.88, "bare_electron_affinity_eV": 3.47}, "film": {"formula": "Pd4Se", "space_group": "P-42_1c", "lattice_lengths_A": [5.255, 5.255, 5.677], "face": "(110)", "cells_in_the_ending": 1, "outer_planes_before_relaxing": "Pd₂, Pd₂ at 0.8 Å, Pd₂ at 1.7 Å, Se₂ at 2.2 Å", "on_the_relaxed_bare_face": "each element's outermost atom lies at a depth of 0.0 Å for Pd and 2.0 Å for Se", "note": "The lattice lengths are the unstrained crystal's, and the bare levels the strained film's.", "bare_work_function_eV": 4.79}, "fit": "2 cells of Pd₄Se(110) on 3 of HoNiSb(110), with [1-10] along [1-1-2], in 83.5 Å² and 170 atoms; the film is strained by +3.4% and −4.3% in the plane and +1.1% along its normal", "values": {"electron_barrier_eV": 0.3, "hole_barrier_eV": 0.11, "work_of_separation_J_per_m2": 3.1, "shortest_distance_across_A": 2.52, "interface_dipole_eV": 1.02}, "standard_errors": {}, "definitions": {"electron_barrier_eV": "The substrate's conduction edge less the Fermi level.", "hole_barrier_eV": "The Fermi level less the substrate's valence edge.", "work_of_separation_J_per_m2": "The energy to part the interface into two relaxed slabs, with the film still strained.", "shortest_distance_across_A": "The shortest distance between an atom of the substrate and one of the film.", "interface_dipole_eV": "How far joining raises the film's levels against the substrate's, from where a common vacuum level puts them."}, "search": ["the learned potential PET-MAD, with D3's dispersion, relaxed 48 placings of 3 pairs of endings, and has a work of separation of 3.09 J/m² for this one", "HoNiSb ends, before relaxing and in one cell of its face, in HoNiSb, HoNiSb at 2.2 Å", "Pd₄Se ends, before relaxing and in one cell of its face, in Pd₂, Pd₂ at 0.8 Å, Pd₂ at 1.7 Å, Se₂ at 2.2 Å", "the potential has no spin, and was given Y in place of Ho"], "other_endings": ["in the same DFT with Pd₄Se ending in Pd₂, Pd₂ at 1.0 Å, Se₂ at 1.5 Å, Pd₂ at 2.0 Å, which ranks 0.35 J/m² behind: electron barrier 0.30 eV, hole barrier 0.11 eV, dipole +1.04 eV and work of separation 2.69 J/m², with a bare work function of 4.81 eV for Pd₄Se and Pd–Ni nearest across (its joined cell's furthest atom, of Pd, moved 1.07 Å; less sure, for a rearranged bare slab)", "in the same DFT with Pd₄Se ending in Pd₂, Se₂ at 0.5 Å, Pd₂ at 1.0 Å, Pd₂ at 2.0 Å, which ranks 0.94 J/m² behind: electron barrier 0.21 eV, hole barrier 0.20 eV, dipole +1.30 eV and work of separation 2.16 J/m², with a bare work function of 4.98 eV for Pd₄Se and Se–Ni nearest across (its joined cell's furthest atom, of Se, moved 0.47 Å)"], "bonding": "shortest distance across 2.52 Å (Pd–Ni, the film's atom first); contacts within 1.17 times their covalent radii and 0.7 Å of both atoms' shortest: Pd–Ni 12.0 per nm² at 2.52–2.93 Å, Pd–Sb 9.6 per nm² at 2.58–3.21 Å, Pd–Ho 16.8 per nm² at 2.66–3.33 Å", "structure": {"cell_A": [[4.436, 6.273, 0.0], [-8.871, 6.273, 0.0], [0.0, 0.0, 50.4]], "symbols": "Ho Ni Sb Ho Ni Sb Ho Ni Sb Ho Ni Sb Ho Ni Sb Ho Ni Sb Ho Ni Sb Ho Ni Sb Ho Ni Sb Ho Ni Sb Ho Ni Sb Ho Ni Sb Ho Ni Sb Ho Ni Sb Ho Ni Sb Ho Ni Sb Ho Ni Sb Ho Ni Sb Ho Ni Sb Ho Ni Sb Ho Ni Sb Ho Ni Sb Ho Ni Sb Ho Ni Sb Ho Ni Sb Ho Ni Sb Ho Ni Sb Ho Ni Sb Ho Ni Sb Ho Ni Sb Pd Pd Se Se Pd Pd Pd Pd Pd Pd Pd Pd Se Se Pd Pd Pd Pd Pd Pd Pd Pd Se Se Pd Pd Pd Pd Pd Pd Pd Pd Se Se Pd Pd Pd Pd Pd Pd Pd Pd Se Se Pd Pd Pd Pd Pd Pd Pd Pd Se Se Pd Pd Pd Pd Pd Pd Pd Pd Se Se Pd Pd Pd Pd Pd Pd Pd Pd Se Se Pd Pd Pd Pd Pd Pd", "substrate_atoms": 90, "positions_from_the_learned_potential_A": [[-2.22, 9.46, 7.54], [-4.44, 7.77, 7.73], [-2.22, 6.34, 7.48], [-4.44, 6.27, 9.8], [-2.22, 10.95, 9.8], [-4.44, 9.42, 9.78], [-2.22, 9.41, 12.04], [-4.44, 7.84, 12.04], [-2.22, 6.27, 12.04], [-4.44, 6.27, 14.25], [-6.65, 4.7, 14.25], [-4.44, 9.41, 14.25], [-2.22, 9.41, 16.47], [-4.44, 7.84, 16.47], [-2.22, 6.27, 16.47], [-4.44, 6.27, 18.69], [-2.22, 10.98, 18.69], [-4.44, 9.41, 18.69], [-2.22, 9.41, 20.91], [-4.44, 7.84, 20.91], [-2.22, 6.27, 20.91], [-4.44, 6.27, 23.12], [-6.65, 4.71, 23.12], [-4.44, 9.41, 23.13], [-2.19, 9.41, 25.32], [-4.45, 7.83, 25.35], [-2.24, 6.34, 25.27], [-4.29, 6.25, 27.8], [-6.55, 4.72, 27.39], [-4.48, 9.43, 27.45], [2.21, 3.19, 7.54], [-0.0, 1.5, 7.73], [-6.65, 6.34, 7.48], [-4.44, 12.54, 9.8], [2.22, 4.68, 9.8], [-0.0, 3.15, 9.78], [-6.65, 9.41, 12.04], [0.0, 1.57, 12.04], [-6.65, 6.27, 12.04], [0.0, 0.0, 14.25], [2.22, 4.7, 14.25], [0.0, 3.14, 14.25], [2.22, 3.14, 16.47], [0.0, 1.57, 16.47], [-6.65, 6.27, 16.47], [0.0, 0.0, 18.69], [2.22, 4.7, 18.69], [0.0, 3.14, 18.69], [2.22, 3.14, 20.91], [0.0, 1.57, 20.91], [-6.65, 6.27, 20.91], [4.43, 6.27, 23.16], [2.21, 4.71, 23.14], [-0.04, 3.14, 23.15], [2.18, 3.13, 25.34], [-0.04, 1.55, 25.37], [-6.62, 6.28, 25.37], [-8.75, 6.32, 27.74], [2.19, 4.66, 27.62], [0.01, 3.09, 27.6], [-2.22, 3.19, 7.54], [-0.0, 7.77, 7.73], [2.22, 6.34, 7.48], [0.0, 6.27, 9.8], [-2.22, 4.68, 9.8], [-4.44, 3.15, 9.78], [-2.22, 3.14, 12.04], [0.0, 7.84, 12.04], [2.22, 6.27, 12.04], [0.0, 6.27, 14.25], [-2.22, 4.7, 14.25], [0.0, 9.41, 14.25], [-2.22, 3.14, 16.47], [0.0, 7.84, 16.47], [2.22, 6.27, 16.47], [0.0, 6.27, 18.69], [-2.22, 4.7, 18.69], [-4.44, 3.14, 18.69], [-2.22, 3.14, 20.91], [0.0, 7.84, 20.91], [2.22, 6.27, 20.91], [0.03, 6.28, 23.15], [-2.21, 4.7, 23.13], [-4.4, 3.14, 23.15], [-2.21, 3.23, 25.51], [0.05, 7.87, 25.38], [2.22, 6.29, 25.46], [-0.17, 6.2, 27.6], [-2.24, 3.92, 28.52], [-0.04, 9.39, 27.62], [-4.23, 4.19, 42.92], [-6.0, 6.4, 42.92], [0.84, 8.09, 42.81], [-3.54, 6.6, 42.8], [-1.55, 7.93, 42.09], [-4.18, 8.9, 42.1], [-1.87, 10.58, 41.13], [-2.35, 5.19, 41.14], [-4.59, 6.65, 40.44], [0.45, 9.06, 40.43], [-2.0, 7.36, 39.41], [-3.8, 9.51, 39.41], [-1.37, 4.98, 38.9], [-1.34, 9.71, 38.9], [-3.78, 4.84, 38.37], [-6.45, 5.76, 38.37], [-3.93, 7.5, 37.42], [-0.14, 8.15, 37.42], [-2.36, 9.71, 36.64], [-1.7, 5.94, 36.64], [-4.2, 4.18, 35.7], [-5.97, 6.39, 35.7], [0.86, 8.13, 35.15], [-3.57, 6.56, 35.15], [-1.54, 7.95, 34.6], [-4.2, 8.89, 34.6], [-6.13, 4.35, 33.7], [-2.39, 4.99, 33.69], [-4.61, 6.54, 32.85], [0.45, 9.06, 32.82], [-2.07, 7.47, 32.02], [-3.82, 9.72, 32.03], [-1.47, 4.96, 31.48], [-1.48, 9.79, 31.37], [-3.94, 4.82, 30.6], [-6.6, 5.65, 29.85], [-4.37, 7.65, 30.26], [0.01, 8.19, 29.92], [-2.45, 9.13, 29.06], [-2.02, 6.4, 29.54], [0.2, 1.06, 42.92], [-1.56, 3.27, 42.92], [-3.6, 11.23, 42.81], [0.89, 3.46, 42.8], [2.89, 4.79, 42.09], [0.25, 5.77, 42.1], [2.57, 7.44, 41.13], [-6.78, 8.32, 41.14], [-0.15, 3.51, 40.44], [-3.99, 12.2, 40.43], [2.44, 4.22, 39.41], [0.63, 6.38, 39.41], [-5.8, 8.11, 38.9], [3.09, 6.57, 38.9], [0.65, 1.7, 38.37], [-2.02, 2.63, 38.37], [0.51, 4.37, 37.42], [-4.58, 11.28, 37.42], [2.08, 6.58, 36.64], [-6.14, 9.07, 36.64], [0.23, 1.05, 35.7], [-1.54, 3.25, 35.7], [-3.57, 11.27, 35.15], [0.87, 3.43, 35.15], [2.9, 4.82, 34.6], [0.24, 5.75, 34.6], [2.67, 7.48, 33.63], [-6.69, 8.19, 33.82], [-0.17, 3.35, 32.9], [-8.21, 6.09, 32.88], [2.33, 3.77, 31.82], [0.55, 6.34, 31.93], [-6.46, 7.58, 31.47], [2.97, 6.11, 31.62], [0.19, 1.29, 30.38], [-2.02, 2.7, 30.84], [0.37, 4.35, 29.89], [-4.88, 10.74, 29.75], [2.13, 6.59, 29.37], [-6.61, 8.51, 28.85]], "relaxed_positions_A": [[-2.22, 9.46, 7.54], [-4.44, 7.77, 7.73], [-2.22, 6.34, 7.48], [-4.44, 6.27, 9.8], [-2.22, 10.95, 9.8], [-4.44, 9.42, 9.78], [-2.22, 9.41, 12.04], [-4.44, 7.84, 12.04], [-2.22, 6.27, 12.04], [-4.44, 6.27, 14.25], [-6.65, 4.7, 14.25], [-4.44, 9.41, 14.25], [-2.22, 9.41, 16.47], [-4.44, 7.84, 16.47], [-2.22, 6.27, 16.47], [-4.44, 6.27, 18.69], [-2.22, 10.98, 18.69], [-4.44, 9.41, 18.69], [-2.22, 9.41, 20.91], [-4.44, 7.84, 20.91], [-2.22, 6.27, 20.91], [-4.44, 6.27, 23.1], [-6.65, 4.71, 23.1], [-4.44, 9.41, 23.11], [-2.18, 9.41, 25.27], [-4.44, 7.84, 25.31], [-2.24, 6.33, 25.26], [-4.31, 6.25, 27.79], [-6.53, 4.71, 27.31], [-4.44, 9.43, 27.37], [2.21, 3.19, 7.54], [-0.0, 1.5, 7.73], [-6.65, 6.34, 7.48], [-4.44, 12.54, 9.8], [2.22, 4.68, 9.8], [-0.0, 3.15, 9.78], [-6.65, 9.41, 12.04], [0.0, 1.57, 12.04], [-6.65, 6.27, 12.04], [0.0, 0.0, 14.25], [2.22, 4.7, 14.25], [0.0, 3.14, 14.25], [2.22, 3.14, 16.47], [0.0, 1.57, 16.47], [-6.65, 6.27, 16.47], [0.0, 0.0, 18.69], [2.22, 4.7, 18.69], [0.0, 3.14, 18.69], [2.22, 3.14, 20.91], [0.0, 1.57, 20.91], [-6.65, 6.27, 20.91], [4.43, 6.27, 23.15], [2.22, 4.7, 23.13], [-0.03, 3.13, 23.14], [2.18, 3.12, 25.31], [-0.03, 1.54, 25.35], [-6.61, 6.28, 25.33], [-8.7, 6.29, 27.74], [2.21, 4.63, 27.57], [0.02, 3.06, 27.56], [-2.22, 3.19, 7.54], [-0.0, 7.77, 7.73], [2.22, 6.34, 7.48], [0.0, 6.27, 9.8], [-2.22, 4.68, 9.8], [-4.44, 3.15, 9.78], [-2.22, 3.14, 12.04], [0.0, 7.84, 12.04], [2.22, 6.27, 12.04], [0.0, 6.27, 14.25], [-2.22, 4.7, 14.25], [0.0, 9.41, 14.25], [-2.22, 3.14, 16.47], [0.0, 7.84, 16.47], [2.22, 6.27, 16.47], [0.0, 6.27, 18.69], [-2.22, 4.7, 18.69], [-4.44, 3.14, 18.69], [-2.22, 3.14, 20.91], [0.0, 7.84, 20.91], [2.22, 6.27, 20.91], [0.02, 6.28, 23.14], [-2.21, 4.69, 23.11], [-4.4, 3.13, 23.13], [-2.22, 3.22, 25.46], [0.06, 7.86, 25.36], [2.23, 6.28, 25.45], [-0.18, 6.19, 27.59], [-2.21, 3.91, 28.5], [-0.03, 9.39, 27.57], [-4.27, 4.21, 42.86], [-6.04, 6.42, 42.86], [0.8, 8.11, 42.75], [-3.58, 6.62, 42.74], [-1.59, 7.95, 42.03], [-4.22, 8.92, 42.04], [-1.91, 10.59, 41.07], [-2.39, 5.21, 41.07], [-4.63, 6.67, 40.37], [0.41, 9.08, 40.37], [-2.04, 7.38, 39.35], [-3.84, 9.53, 39.35], [-1.41, 5.0, 38.84], [-1.38, 9.73, 38.84], [-3.82, 4.86, 38.31], [-6.49, 5.78, 38.31], [-3.97, 7.52, 37.36], [-0.18, 8.17, 37.36], [-2.4, 9.73, 36.58], [-1.74, 5.96, 36.58], [-4.24, 4.2, 35.64], [-6.01, 6.4, 35.64], [0.82, 8.15, 35.09], [-3.61, 6.58, 35.09], [-1.58, 7.97, 34.54], [-4.24, 8.91, 34.54], [-6.16, 4.36, 33.66], [-2.41, 5.01, 33.64], [-4.65, 6.52, 32.8], [0.42, 9.07, 32.79], [-2.08, 7.46, 31.96], [-3.86, 9.71, 32.01], [-1.49, 4.94, 31.43], [-1.5, 9.79, 31.32], [-3.98, 4.8, 30.5], [-6.62, 5.71, 29.77], [-4.36, 7.64, 30.22], [0.0, 8.15, 29.84], [-2.46, 9.17, 29.03], [-2.04, 6.39, 29.47], [0.16, 1.08, 42.86], [-1.6, 3.29, 42.86], [-3.64, 11.25, 42.75], [0.85, 3.48, 42.74], [2.85, 4.81, 42.03], [0.21, 5.79, 42.04], [2.53, 7.46, 41.07], [-6.82, 8.34, 41.07], [-0.19, 3.53, 40.37], [-4.03, 12.21, 40.37], [2.4, 4.24, 39.35], [0.59, 6.4, 39.35], [-5.84, 8.13, 38.84], [3.05, 6.59, 38.84], [0.61, 1.72, 38.31], [-2.06, 2.64, 38.31], [0.47, 4.39, 37.36], [-4.62, 11.3, 37.36], [2.04, 6.6, 36.58], [-6.18, 9.09, 36.58], [0.19, 1.07, 35.64], [-1.58, 3.27, 35.64], [-3.61, 11.29, 35.09], [0.83, 3.44, 35.09], [2.86, 4.84, 34.54], [0.2, 5.77, 34.54], [2.66, 7.48, 33.58], [-6.72, 8.19, 33.75], [-0.21, 3.35, 32.85], [-8.25, 6.09, 32.78], [2.3, 3.86, 31.8], [0.55, 6.35, 31.86], [-6.46, 7.66, 31.4], [2.97, 6.18, 31.51], [0.21, 1.38, 30.28], [-2.07, 2.67, 30.83], [0.35, 4.35, 29.82], [-4.89, 10.7, 29.71], [2.17, 6.61, 29.25], [-6.57, 8.51, 28.72]], "largest_force_eV_per_A": 0.035}, "notes_on_the_results": {"warnings": ["The joined cell has rearranged, moving an atom of Ni in HoNiSb by 1.2 Å, and another search could end elsewhere."]}, "run_times": ["structure search with the learned potential PET-MAD and D3 (170 atoms): 364 s on 16 vCPUs (AMD EPYC).", "r²SCAN+rVV10 potentials and edges of a bulk crystal in our DFT code (3 atoms): 6 s on 16 vCPUs (AMD EPYC).", "HSE06 band edges of a bulk crystal in our DFT code (3 atoms): 23 s on 16 vCPUs (AMD EPYC).", "r²SCAN+rVV10 relaxation of a slab in our DFT code, 7 runs (80 to 170 atoms): 101 to 1,286 s each on 16 vCPUs (AMD EPYC, Intel Xeon).", "r²SCAN+rVV10 single point of a slab in our DFT code, 3 runs (170 atoms): 554 to 915 s each on 60 vCPUs (Intel Xeon).", "r²SCAN+rVV10 single point of a slab in our DFT code, 4 runs (80 to 90 atoms): 136 to 175 s each on 16 vCPUs (AMD EPYC, Intel Xeon)."]}